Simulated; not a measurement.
{"material": "F-43m YNiBi(110) on P-3m1 MgCl₂(0001)", "family": "junctions of semiconductors and insulators", "design": {"substrate": "MgCl2", "film": "YNiBi", "fit": 1}, "method": "One abrupt interface between two stoichiometric slabs in vacuum, at 0 K, with the film strained to the substrate. Indices are on the axes of each space group's standard setting. Each crystal was relaxed beforehand in r²SCAN+rVV10 in VASP. The learned potential PET-MAD ranked its faces and endings, and with D3 chose the arrangement, and but for magnetic metals and some other magnets set the film's thinning and inner displacements and each slab's far face, which DFT holds as they are. r²SCAN+rVV10 in our DFT code (PAW, 480 eV, dipole correction) relaxed up to 6 Å on each side of the interface, and the same atoms of each slab alone, for up to three pairs of endings. The values are those of the pair with the highest work of separation less the cost of its two cuts, which is the potential's less what the bare slabs gain in DFT. Band edges are those of the unstrained bulk crystals in HSE06, plus any spin–orbit shift from r²SCAN in VASP, lined up by the atoms' potentials in each slab's middle, and followed to the interface along any field there.", "check_against_measurements": {"summary": "The valence offsets were compared with published measurements on 103 pairs, whatever face was measured, and the conduction offsets on 40, many of them derived from measured gaps. They were 0.91 and 0.93 eV off (root mean square). Half of the valence offsets were within 0.38 eV, but 19 missed by over 1 eV, and the worst by 3.9 eV. Sorted afterwards, those with a face that is said to be made neutral by a partly filled plane, or with a warning of a field, did no better than predicting no change, and those with a gap of over 6 eV were about 1.2 eV off. The work and the dipole are unchecked. About a fifth of the library was added after this comparison: most of its magnets, ordered alloys and semimetals, every crystal of over 24 atoms, and those with Pr, Nd or a noble gas.", "properties": {"valence offset": {"bar": "missed, with a mean error in a change of 0.92 eV, against a bar of 0.35 and 1.76 for predicting no change", "least_change_taken_as_resolved": "0.95 eV"}, "conduction offset": {"bar": "missed, with a mean error in a change of 0.70 eV, against a bar of 0.35 and 1.42 for predicting no change", "least_change_taken_as_resolved": "0.95 eV"}}}, "known_limit": "Our DFT code often warns that a k-mesh, which is shifted off Γ, lacks the crystal's symmetry. For 107 bulk crystals with that warning, the HSE06 gaps were within 0.1 eV of VASP's. Its effect on the slabs is untested.", "warnings": ["Spin–orbit coupling may close or invert YNiBi's gap, which these edges don't allow for, so they may be out by a few tenths of an eV.", "Nothing tests how far the two crystals would react in time, or whether this interface could be grown. Other faces, endings or oxygen contents can give very different values."], "substrate": {"formula": "MgCl2", "space_group": "P-3m1", "lattice_lengths_A": [3.615, 3.615, 5.845], "face": "(0001)", "cells_in_the_ending": 1, "outer_planes_before_relaxing": "Cl, Mg at 1.4 Å, Cl at 2.7 Å", "on_the_relaxed_bare_face": "each element's outermost atom lies at a depth of 0.0 Å for Cl and 1.4 Å for Mg", "hse06_gap_eV": 7.0, "r2scan_rvv10_gap_without_spin_orbit_coupling_eV": 6.38, "spin_orbit_coupling_included": false, "bare_ionisation_energy_eV": 8.92, "bare_electron_affinity_eV": 1.92}, "film": {"formula": "YNiBi", "space_group": "F-43m", "lattice_lengths_A": [6.427, 6.427, 6.427], "face": "(110)", "cells_in_the_ending": 1, "outer_planes_before_relaxing": "YNiBi, YNiBi at 2.3 Å", "on_the_relaxed_bare_face": "each element's outermost atom lies at a depth of 0.0 Å for Bi, 0.3 Å for Y and 0.4 Å for Ni", "note": "The lattice lengths are the unstrained crystal's, and the bare levels the strained film's.", "hse06_gap_eV": 0.22, "r2scan_rvv10_gap_without_spin_orbit_coupling_eV": 0.3, "spin_orbit_coupling_included": true, "bare_ionisation_energy_eV": 3.68, "bare_electron_affinity_eV": 3.46}, "fit": "4 cells of YNiBi(110) on 10 of MgCl₂(0001), with [001] along [1-100], in 113.2 Å² and 240 atoms; the film is strained by −0.6% and −2.6% in the plane and +1.1% along its normal", "values": {"valence_offset_eV": 5.92, "conduction_offset_eV": -0.86, "work_of_separation_J_per_m2": 0.23, "shortest_distance_across_A": 3.24, "interface_dipole_eV": 0.68, "alignment": "straddling (type I), with the lower conduction edge in YNiBi and the higher valence edge in YNiBi"}, "standard_errors": {}, "definitions": {"valence_offset_eV": "The film's valence edge less the substrate's.", "conduction_offset_eV": "The film's conduction edge less the substrate's.", "work_of_separation_J_per_m2": "The energy to part the interface into two relaxed slabs, with the film still strained.", "shortest_distance_across_A": "The shortest distance between an atom of the substrate and one of the film.", "interface_dipole_eV": "How far joining raises the film's levels against the substrate's, from where a common vacuum level puts them."}, "search": ["the learned potential PET-MAD, with D3's dispersion, relaxed 32 placings, and has a work of separation of 0.38 J/m² for this one", "MgCl₂ ends, before relaxing and in one cell of its face, in Cl, Mg at 1.4 Å, Cl at 2.7 Å", "YNiBi ends, before relaxing and in one cell of its face, in YNiBi, YNiBi at 2.3 Å"], "other_endings": [], "bonding": "shortest distance across 3.24 Å (Y–Cl, the film's atom first); contacts within 1.17 times their covalent radii and 0.7 Å of both atoms' shortest: Y–Cl 1.8 per nm² at 3.24–3.27 Å", "structure": {"cell_A": [[0.0, 6.261, 0.0], [-18.074, 0.0, 0.0], [0.0, 0.0, 57.6]], "symbols": "Cl Mg Cl Cl Mg Cl Cl Mg Cl Cl Mg Cl Cl Mg Cl Cl Mg Cl Cl Mg Cl Cl Mg Cl Cl Mg Cl Cl Mg Cl Cl Mg Cl Cl Mg Cl Cl Mg Cl Cl Mg Cl Cl Mg Cl Cl Mg Cl Cl Mg Cl Cl Mg Cl Cl Mg Cl Cl Mg Cl Cl Mg Cl Cl Mg Cl Cl Mg Cl Cl Mg Cl Cl Mg Cl Cl Mg Cl Cl Mg Cl Cl Mg Cl Cl Mg Cl Cl Mg Cl Cl Mg Cl Cl Mg Cl Cl Mg Cl Cl Mg Cl Cl Mg Cl Cl Mg Cl Cl Mg Cl Cl Mg Cl Cl Mg Cl Cl Mg Cl Y Ni Bi Y Ni Bi Y Ni Bi Y Ni Bi Y Ni Bi Y Ni Bi Y Ni Bi Y Ni Bi Y Ni Bi Y Ni Bi Y Ni Bi Y Ni Bi Y Ni Bi Y Ni Bi Y Ni Bi Y Ni Bi Y Ni Bi Y Ni Bi Y Ni Bi Y Ni Bi Y Ni Bi Y Ni Bi Y Ni Bi Y Ni Bi Y Ni Bi Y Ni Bi Y Ni Bi Y Ni Bi Y Ni Bi Y Ni Bi Y Ni Bi Y Ni Bi Y Ni Bi Y Ni Bi Y Ni Bi Y Ni Bi Y Ni Bi Y Ni Bi Y Ni Bi Y Ni Bi", "substrate_atoms": 120, "positions_from_the_learned_potential_A": [[-12.66, 1.04, 6.65], [-14.47, 6.26, 8.03], [-14.46, 2.08, 9.39], [-12.65, 1.04, 12.49], [-14.46, -0.0, 13.85], [-14.46, 2.09, 15.22], [-12.65, 1.04, 18.33], [-14.46, -0.0, 19.7], [-14.46, 2.09, 21.06], [-12.62, 1.06, 24.04], [-14.47, 6.26, 25.29], [-14.48, 2.07, 26.8], [-14.46, 4.17, 6.65], [-16.27, 3.13, 8.03], [-16.27, 5.21, 9.39], [-14.46, 4.17, 12.49], [-16.27, 3.13, 13.85], [-16.27, 5.22, 15.22], [-14.46, 4.17, 18.33], [-16.27, 3.13, 19.7], [-16.27, 5.22, 21.06], [-14.47, 4.15, 23.98], [-16.25, 3.14, 25.34], [-16.23, 5.21, 26.68], [-9.04, 1.04, 6.65], [-10.85, 6.26, 8.03], [-10.85, 2.08, 9.39], [-9.04, 1.04, 12.49], [-10.84, -0.0, 13.85], [-10.84, 2.09, 15.22], [-9.04, 1.04, 18.33], [-10.84, -0.0, 19.7], [-10.84, 2.09, 21.06], [-9.01, 1.05, 24.22], [-10.88, 6.23, 25.41], [-10.96, 2.07, 26.94], [-10.85, 4.17, 6.65], [-12.66, 3.13, 8.03], [-12.66, 5.21, 9.39], [-10.84, 4.17, 12.49], [-12.65, 3.13, 13.85], [-12.65, 5.22, 15.22], [-10.84, 4.17, 18.33], [-12.65, 3.13, 19.7], [-12.65, 5.22, 21.06], [-10.83, 4.13, 24.08], [-12.69, 3.14, 25.36], [-12.72, 5.21, 26.7], [-5.43, 1.04, 6.65], [-7.24, 6.26, 8.03], [-7.23, 2.08, 9.39], [-5.42, 1.04, 12.49], [-7.23, -0.0, 13.85], [-7.23, 2.09, 15.22], [-5.42, 1.04, 18.33], [-7.23, -0.0, 19.7], [-7.23, 2.09, 21.06], [-5.43, 1.05, 24.3], [-7.26, 6.2, 25.56], [-7.29, 2.05, 27.07], [-7.23, 4.17, 6.65], [-9.04, 3.13, 8.03], [-9.04, 5.21, 9.39], [-7.23, 4.17, 12.49], [-9.04, 3.13, 13.85], [-9.04, 5.22, 15.22], [-7.23, 4.17, 18.33], [-9.04, 3.13, 19.7], [-9.04, 5.22, 21.06], [-7.23, 4.11, 24.23], [-9.1, 3.13, 25.52], [-9.14, 5.2, 26.86], [-1.81, 1.04, 6.65], [-3.62, 6.26, 8.03], [-3.62, 2.08, 9.39], [-1.81, 1.04, 12.49], [-3.61, -0.0, 13.85], [-3.61, 2.09, 15.22], [-1.81, 1.04, 18.33], [-3.61, -0.0, 19.7], [-3.61, 2.09, 21.06], [-1.85, 1.05, 24.19], [-3.6, 6.2, 25.55], [-3.55, 2.05, 27.06], [-3.62, 4.17, 6.65], [-5.43, 3.13, 8.03], [-5.43, 5.21, 9.39], [-3.61, 4.17, 12.49], [-5.42, 3.13, 13.85], [-5.42, 5.22, 15.22], [-3.61, 4.17, 18.33], [-5.42, 3.13, 19.7], [-5.42, 5.22, 21.06], [-3.64, 4.11, 24.22], [-5.43, 3.13, 25.6], [-5.42, 5.19, 26.94], [-16.27, 1.04, 6.65], [-0.01, 6.26, 8.03], [-0.0, 2.08, 9.39], [-16.27, 1.04, 12.49], [0.0, 0.0, 13.85], [-0.0, 2.09, 15.22], [-16.27, 1.04, 18.33], [0.0, 0.0, 19.7], [-0.0, 2.09, 21.06], [-16.3, 1.06, 24.03], [-18.06, 6.23, 25.39], [-17.99, 2.07, 26.91], [-0.0, 4.17, 6.65], [-1.81, 3.13, 8.03], [-1.81, 5.21, 9.39], [-0.0, 4.17, 12.49], [-1.81, 3.13, 13.85], [-1.81, 5.22, 15.22], [-0.0, 4.17, 18.33], [-1.81, 3.13, 19.7], [-1.81, 5.22, 21.06], [-0.03, 4.13, 24.06], [-1.77, 3.13, 25.49], [-1.72, 5.2, 26.83], [-9.88, 5.06, 50.77], [-7.63, 3.4, 50.62], [-9.88, 1.94, 50.95], [-7.62, 1.93, 48.53], [-9.88, 0.35, 48.53], [-7.62, 5.07, 48.5], [-9.88, 5.06, 46.22], [-7.62, 3.48, 46.22], [-9.88, 1.92, 46.22], [-7.62, 1.93, 43.92], [-9.88, 0.35, 43.92], [-7.62, 5.05, 43.92], [-9.88, 5.06, 41.62], [-7.62, 3.48, 41.62], [-9.88, 1.92, 41.62], [-7.62, 1.93, 39.32], [-9.88, 0.35, 39.32], [-7.62, 5.05, 39.32], [-9.88, 5.06, 37.02], [-7.62, 3.48, 37.02], [-9.88, 1.92, 37.02], [-7.62, 1.92, 34.73], [-9.88, 0.36, 34.74], [-7.62, 5.04, 34.74], [-9.88, 5.07, 32.44], [-7.62, 3.48, 32.4], [-9.88, 1.96, 32.42], [-7.61, 1.94, 30.06], [-9.88, 0.29, 30.35], [-7.61, 5.08, 30.12], [-14.4, 5.06, 50.77], [-12.14, 3.4, 50.62], [-14.4, 1.94, 50.95], [-12.14, 1.93, 48.53], [-14.4, 0.35, 48.53], [-12.14, 5.07, 48.5], [-14.4, 5.06, 46.22], [-12.14, 3.48, 46.22], [-14.4, 1.92, 46.22], [-12.14, 1.93, 43.92], [-14.4, 0.35, 43.92], [-12.14, 5.05, 43.92], [-14.4, 5.06, 41.62], [-12.14, 3.48, 41.62], [-14.4, 1.92, 41.62], [-12.14, 1.93, 39.32], [-14.4, 0.35, 39.32], [-12.14, 5.05, 39.32], [-14.4, 5.06, 37.02], [-12.14, 3.48, 37.02], [-14.4, 1.92, 37.02], [-12.14, 1.92, 34.72], [-14.4, 0.36, 34.74], [-12.14, 5.04, 34.73], [-14.4, 5.08, 32.43], [-12.13, 3.48, 32.38], [-14.4, 1.96, 32.4], [-12.11, 1.95, 30.06], [-14.4, 0.29, 30.33], [-12.13, 5.08, 30.09], [-0.85, 5.06, 50.77], [-16.66, 3.4, 50.62], [-0.84, 1.94, 50.95], [-16.66, 1.93, 48.53], [-0.85, 0.35, 48.53], [-16.66, 5.07, 48.5], [-0.84, 5.06, 46.22], [-16.66, 3.48, 46.22], [-0.84, 1.92, 46.22], [-16.66, 1.93, 43.92], [-0.84, 0.35, 43.92], [-16.66, 5.05, 43.92], [-0.84, 5.06, 41.62], [-16.66, 3.48, 41.62], [-0.84, 1.92, 41.62], [-16.66, 1.93, 39.32], [-0.84, 0.35, 39.32], [-16.66, 5.05, 39.32], [-0.84, 5.06, 37.02], [-16.66, 3.48, 37.02], [-0.84, 1.92, 37.02], [-16.66, 1.93, 34.72], [-0.84, 0.36, 34.74], [-16.66, 5.05, 34.73], [-0.85, 5.07, 32.44], [-16.66, 3.48, 32.38], [-0.86, 1.96, 32.42], [-16.69, 1.95, 30.07], [-0.85, 0.29, 30.34], [-16.67, 5.09, 30.08], [-5.37, 5.06, 50.77], [-3.11, 3.4, 50.62], [-5.36, 1.94, 50.95], [-3.1, 1.93, 48.53], [-5.36, 0.35, 48.53], [-3.11, 5.07, 48.5], [-5.36, 5.06, 46.22], [-3.1, 3.48, 46.22], [-5.36, 1.92, 46.22], [-3.1, 1.93, 43.92], [-5.36, 0.35, 43.92], [-3.1, 5.05, 43.92], [-5.36, 5.06, 41.62], [-3.1, 3.48, 41.62], [-5.36, 1.92, 41.62], [-3.1, 1.93, 39.32], [-5.36, 0.35, 39.32], [-3.1, 5.05, 39.32], [-5.36, 5.06, 37.02], [-3.1, 3.48, 37.02], [-5.36, 1.92, 37.02], [-3.1, 1.92, 34.73], [-5.36, 0.36, 34.75], [-3.1, 5.04, 34.74], [-5.36, 5.07, 32.46], [-3.11, 3.48, 32.4], [-5.36, 1.96, 32.43], [-3.13, 1.94, 30.06], [-5.36, 0.29, 30.37], [-3.12, 5.08, 30.11]], "relaxed_positions_A": [[-12.66, 1.04, 6.65], [-14.47, 6.26, 8.03], [-14.46, 2.08, 9.39], [-12.65, 1.04, 12.49], [-14.46, 0.0, 13.85], [-14.46, 2.09, 15.22], [-12.65, 1.04, 18.33], [-14.46, 0.0, 19.7], [-14.46, 2.09, 21.06], [-12.62, 1.06, 23.99], [-14.47, 6.26, 25.27], [-14.47, 2.07, 26.74], [-14.46, 4.17, 6.65], [-16.27, 3.13, 8.03], [-16.27, 5.21, 9.39], [-14.46, 4.17, 12.49], [-16.27, 3.13, 13.85], [-16.27, 5.22, 15.22], [-14.46, 4.17, 18.33], [-16.27, 3.13, 19.7], [-16.27, 5.22, 21.06], [-14.46, 4.14, 23.94], [-16.26, 3.13, 25.35], [-16.23, 5.22, 26.63], [-9.04, 1.04, 6.65], [-10.85, 6.26, 8.03], [-10.85, 2.08, 9.39], [-9.04, 1.04, 12.49], [-10.84, 0.0, 13.85], [-10.84, 2.09, 15.22], [-9.04, 1.04, 18.33], [-10.84, 0.0, 19.7], [-10.84, 2.09, 21.06], [-9.0, 1.05, 24.17], [-10.87, 6.24, 25.4], [-10.93, 2.06, 26.86], [-10.85, 4.17, 6.65], [-12.66, 3.13, 8.03], [-12.66, 5.21, 9.39], [-10.84, 4.17, 12.49], [-12.65, 3.13, 13.85], [-12.65, 5.22, 15.22], [-10.84, 4.17, 18.33], [-12.65, 3.13, 19.7], [-12.65, 5.22, 21.06], [-10.81, 4.13, 24.05], [-12.68, 3.13, 25.37], [-12.72, 5.22, 26.65], [-5.43, 1.04, 6.65], [-7.24, 6.26, 8.03], [-7.23, 2.08, 9.39], [-5.42, 1.04, 12.49], [-7.23, 0.0, 13.85], [-7.23, 2.09, 15.22], [-5.42, 1.04, 18.33], [-7.23, 0.0, 19.7], [-7.23, 2.09, 21.06], [-5.43, 1.04, 24.26], [-7.25, 6.2, 25.59], [-7.28, 2.04, 27.02], [-7.23, 4.17, 6.65], [-9.04, 3.13, 8.03], [-9.04, 5.21, 9.39], [-7.23, 4.17, 12.49], [-9.04, 3.13, 13.85], [-9.04, 5.22, 15.22], [-7.23, 4.17, 18.33], [-9.04, 3.13, 19.7], [-9.04, 5.22, 21.06], [-7.22, 4.12, 24.21], [-9.08, 3.12, 25.53], [-9.14, 5.2, 26.83], [-1.81, 1.04, 6.65], [-3.62, 6.26, 8.03], [-3.62, 2.08, 9.39], [-1.81, 1.04, 12.49], [-3.61, 0.0, 13.85], [-3.61, 2.09, 15.22], [-1.81, 1.04, 18.33], [-3.61, 0.0, 19.7], [-3.61, 2.09, 21.06], [-1.87, 1.05, 24.14], [-3.61, 6.2, 25.57], [-3.57, 2.04, 27.0], [-3.62, 4.17, 6.65], [-5.43, 3.13, 8.03], [-5.43, 5.21, 9.39], [-3.61, 4.17, 12.49], [-5.42, 3.13, 13.85], [-5.42, 5.22, 15.22], [-3.61, 4.17, 18.33], [-5.42, 3.13, 19.7], [-5.42, 5.22, 21.06], [-3.65, 4.12, 24.19], [-5.43, 3.11, 25.62], [-5.42, 5.19, 26.93], [-16.27, 1.04, 6.65], [-0.01, 6.26, 8.03], [-0.0, 2.08, 9.39], [-16.27, 1.04, 12.49], [0.0, 0.0, 13.85], [0.0, 2.09, 15.22], [-16.27, 1.04, 18.33], [0.0, 0.0, 19.7], [0.0, 2.09, 21.06], [-16.3, 1.06, 23.97], [-18.06, 6.24, 25.37], [-18.01, 2.06, 26.83], [-0.0, 4.17, 6.65], [-1.81, 3.13, 8.03], [-1.81, 5.21, 9.39], [0.0, 4.17, 12.49], [-1.81, 3.13, 13.85], [-1.81, 5.22, 15.22], [0.0, 4.17, 18.33], [-1.81, 3.13, 19.7], [-1.81, 5.22, 21.06], [-0.04, 4.13, 24.03], [-1.78, 3.12, 25.5], [-1.71, 5.2, 26.8], [-9.89, 5.09, 50.84], [-7.63, 3.43, 50.69], [-9.88, 1.97, 51.02], [-7.63, 1.96, 48.6], [-9.88, 0.39, 48.6], [-7.63, 5.1, 48.57], [-9.88, 5.09, 46.28], [-7.62, 3.52, 46.28], [-9.88, 1.95, 46.28], [-7.62, 1.96, 43.99], [-9.88, 0.39, 43.99], [-7.62, 5.08, 43.99], [-9.88, 5.09, 41.69], [-7.62, 3.52, 41.69], [-9.88, 1.95, 41.69], [-7.62, 1.96, 39.39], [-9.88, 0.39, 39.39], [-7.62, 5.08, 39.39], [-9.88, 5.09, 37.09], [-7.62, 3.52, 37.09], [-9.88, 1.95, 37.09], [-7.62, 1.94, 34.8], [-9.88, 0.38, 34.81], [-7.62, 5.07, 34.8], [-9.88, 5.1, 32.5], [-7.62, 3.46, 32.51], [-9.88, 1.98, 32.51], [-7.61, 1.91, 30.24], [-9.87, 0.33, 30.42], [-7.61, 5.03, 30.12], [-14.4, 5.09, 50.84], [-12.15, 3.43, 50.69], [-14.4, 1.97, 51.02], [-12.14, 1.96, 48.6], [-14.4, 0.39, 48.6], [-12.14, 5.1, 48.57], [-14.4, 5.09, 46.28], [-12.14, 3.52, 46.28], [-14.4, 1.95, 46.28], [-12.14, 1.96, 43.99], [-14.4, 0.39, 43.99], [-12.14, 5.08, 43.99], [-14.4, 5.09, 41.69], [-12.14, 3.52, 41.69], [-14.4, 1.95, 41.69], [-12.14, 1.96, 39.39], [-14.4, 0.39, 39.39], [-12.14, 5.08, 39.39], [-14.4, 5.09, 37.09], [-12.14, 3.52, 37.09], [-14.4, 1.95, 37.09], [-12.14, 1.94, 34.8], [-14.4, 0.38, 34.81], [-12.14, 5.07, 34.79], [-14.4, 5.1, 32.49], [-12.14, 3.46, 32.5], [-14.4, 1.97, 32.51], [-12.13, 1.91, 30.25], [-14.4, 0.33, 30.41], [-12.13, 5.03, 30.11], [-0.85, 5.09, 50.84], [-16.66, 3.43, 50.69], [-0.85, 1.97, 51.02], [-16.66, 1.96, 48.6], [-0.85, 0.39, 48.6], [-16.66, 5.1, 48.57], [-0.85, 5.09, 46.28], [-16.66, 3.52, 46.28], [-0.85, 1.95, 46.28], [-16.66, 1.96, 43.99], [-0.85, 0.39, 43.99], [-16.66, 5.08, 43.99], [-0.85, 5.09, 41.69], [-16.66, 3.52, 41.69], [-0.85, 1.95, 41.69], [-16.66, 1.96, 39.39], [-0.85, 0.39, 39.39], [-16.66, 5.08, 39.39], [-0.85, 5.09, 37.09], [-16.66, 3.52, 37.09], [-0.85, 1.95, 37.09], [-16.66, 1.94, 34.8], [-0.85, 0.38, 34.81], [-16.66, 5.07, 34.79], [-0.85, 5.1, 32.5], [-16.66, 3.46, 32.5], [-0.85, 1.98, 32.51], [-16.67, 1.91, 30.26], [-0.86, 0.33, 30.42], [-16.67, 5.03, 30.11], [-5.37, 5.09, 50.84], [-3.11, 3.43, 50.69], [-5.36, 1.97, 51.02], [-3.11, 1.96, 48.6], [-5.37, 0.39, 48.6], [-3.11, 5.1, 48.57], [-5.36, 5.09, 46.28], [-3.11, 3.52, 46.28], [-5.36, 1.95, 46.28], [-3.11, 1.96, 43.99], [-5.36, 0.39, 43.99], [-3.11, 5.08, 43.99], [-5.36, 5.09, 41.69], [-3.11, 3.52, 41.69], [-5.36, 1.95, 41.69], [-3.11, 1.96, 39.39], [-5.36, 0.39, 39.39], [-3.11, 5.08, 39.39], [-5.36, 5.09, 37.09], [-3.11, 3.52, 37.09], [-5.36, 1.95, 37.09], [-3.11, 1.94, 34.8], [-5.36, 0.39, 34.81], [-3.11, 5.07, 34.8], [-5.37, 5.1, 32.51], [-3.11, 3.46, 32.51], [-5.37, 1.98, 32.52], [-3.12, 1.91, 30.24], [-5.37, 0.34, 30.43], [-3.12, 5.03, 30.12]], "largest_force_eV_per_A": 0.047}, "run_times": ["structure search with the learned potential PET-MAD and D3 (240 atoms): 284 s on 16 vCPUs (AMD EPYC).", "r²SCAN+rVV10 potentials and edges of a bulk crystal in our DFT code, 2 runs (3 atoms): 4 to 10 s each on 16 vCPUs (AMD EPYC).", "HSE06 band edges of a bulk crystal in our DFT code, 2 runs (3 atoms): 5 to 12 s each on 16 vCPUs (AMD EPYC).", "r²SCAN+rVV10 relaxation of a slab in our DFT code (240 atoms): 1,926 s on 60 vCPUs (Intel Xeon).", "r²SCAN+rVV10 single point of a slab in our DFT code (240 atoms): 658 s on 60 vCPUs (Intel Xeon).", "r²SCAN+rVV10 relaxation of a slab in our DFT code, 2 runs (120 atoms): 50 to 653 s each on 16 vCPUs (AMD EPYC, Intel Xeon).", "r²SCAN+rVV10 single point of a slab in our DFT code, 2 runs (120 atoms): 34 to 231 s each on 16 vCPUs (AMD EPYC, Intel Xeon)."]}